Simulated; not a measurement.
{"formula": "Ba3Zn4Sn2", "space_group": "C2/m", "property": "Bader charges", "method": {"name": "r²SCAN, with Bader's analysis of the density", "program": "our DFT code", "known_error": "In our tests on over 100 crystals, our DFT code's and VASP's mean charges of an element differed by 0.01 e in the median, and by about 0.3 e at most, in perchlorates, where our DFT code's match a calculation with all the electrons."}, "notes": ["Sites are numbered by element in the order of the structure's list, and are given only where an element's atoms differ by 0.05 e or more.", "A Bader charge is not an oxidation state: in a salt it's usually smaller, and in an alloy it also counts how the atoms share the space.", "Our own script averages the atoms' charges, and gives any maximum of the density on a bond between two like atoms of a non-metal or metalloid to those atoms.", "Electrons between the atoms, as in an electride, count as an atom's unless the density has a maximum there.", "The values leave out spin–orbit coupling."], "caution": "The crystal's structure or ground state is in some doubt; see the notes after the results.", "values": {"mean_charges_e": {"Ba": 1.25, "Zn": -0.39, "Sn": -1.1}, "charges_of_unlike_sites_e": {"Zn1": -0.32, "Zn2": -0.45}, "mean_basin_volumes_Å3": {"Ba": 30.1, "Zn": 26.5, "Sn": 40.2}}, "structure": {"cell": {"a": 12.709, "b": 4.642, "c": 9.509, "beta": 99.33}, "sites": [["Ba", "2a", 0, 0, 0], ["Ba", "4i", 0.3349, 0, 0.334], ["Zn", "4i", 0.0533, 0, 0.3927], ["Zn", "4i", 0.2742, 0, 0.9464], ["Sn", "4i", 0.3879, 0, 0.7226]], "relaxed_in": "r²SCAN", "starting_structure": "a guess, made by putting other elements into a known structure and scaling its cell"}, "ground_state": {"method": "r²SCAN", "program": "our DFT code", "energy_above_hull_meV_per_atom": 65, "magnetic_order": "ferromagnetic"}, "notes_on_the_results": {"notes": ["The remaining notes are on the crystal's structure and ground state.", "DFT often gives a metal weak moments that the real one lacks, so this one's may not be real."]}, "run_times": {"this_property": ["Our DFT code, r²SCAN single point with Bader charges (9 atoms, 384 k-points, spin-polarised): 65 s on 16 vCPUs (AMD EPYC)."]}}